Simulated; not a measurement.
{"series": "Guests between the atoms in MgZn7Se8 (F-43m)", "what_changes": "the guest", "about": "These values are gathered from the members' own records, and the series may have further members that aren't given here. A pair of members is compared in the methods that have both. The methods disagree on it if two put it in opposite orders, each by more than any stated margin, and it's otherwise too close to tell if one is within that margin. Signs are counted likewise. A percentage is null where the mean size is within the margin. Agreement between methods doesn't show that they're right.", "quantities": [{"quantity": "the donor level, at which it stops being positive, in eV below the conduction-band bottom", "methods_and_checks": ["Each member is one guest atom in a supercell at one k-point, corrected for the cell's size, and usually by a larger cell in r²SCAN, which in narrow gaps has four. With VASP its structures were searched for in PBEsol and relaxed in r²SCAN, with rVV10 where that is named. The hybrids HSE06 and DD-RSH-CAM, in our DFT code, start mainly from those and from each other's, and r²SCAN's levels are set against HSE06's band edges, so the three aren't independent. Spin–orbit coupling is left out. Where an element has several sites, members may be on different ones. A value that isn't settled is left out, and the members' own records have further doubts. On 104 measured levels r²SCAN was 14% of the gap off on average, which passed our mark. It missed on 3d metals on a site and in Ge. On 105 measured levels HSE06 was 13% of the gap off on average, which passed our mark. It missed on 3d metals on a site, on interstitials and in Ge. On 98 measured levels DD-RSH-CAM was 16% of the gap off on average, which passed our mark. It missed on 3d metals on a site, on interstitials, in Ge, on single acceptors, on interstitial hydrogen and on 3d metals. The tests of the method as it's run here weren't blind: the calculation, and our rules for which values count, were refined after results on those cases had been seen, though nothing was fitted to them. In earlier blind tests against measurement, all three passed our mark on hydrogen and missed it on single donors, and r²SCAN passed it on 3d metals and missed it on single acceptors. A level in the gap is never negative, so the tally of signs says nothing here."], "members": [{"member": "H", "note": "It is (+1/−1) in each method.", "r²SCAN": 0.85, "HSE06": 0.79, "DD-RSH-CAM": 1.17}, {"member": "Li", "note": "A hydrogen-like model gives it in each method.", "r²SCAN": 0.02, "HSE06": 0.02, "DD-RSH-CAM": 0.02}, {"member": "B", "note": "At a charge of +3 it has taken one Mg's site in r²SCAN, so the atom without a site is the host's.", "r²SCAN": 0.85, "HSE06": 0.54, "DD-RSH-CAM": 0.86}, {"member": "C", "r²SCAN": 1.48, "HSE06": 1.44, "DD-RSH-CAM": 1.86}, {"member": "N", "r²SCAN": 1.84, "HSE06": 1.88, "DD-RSH-CAM": 2.27}, {"member": "O", "note": "None is counted, though there may be one, in each method."}, {"member": "F", "note": "It is (+1/−1) in each method.", "r²SCAN": 2.01, "HSE06": 1.9, "DD-RSH-CAM": 2.34}, {"member": "Na", "note": "A hydrogen-like model gives it in each method.", "r²SCAN": 0.02, "HSE06": 0.02, "DD-RSH-CAM": 0.02}, {"member": "Al", "note": "None is counted, though there may be one, in r²SCAN. It isn't settled in HSE06 and DD-RSH-CAM. At a charge of +3 and +1 it has taken one Zn's site in r²SCAN, so the atom without a site is the host's."}, {"member": "Si", "note": "It is (+2/0) in each method. At a charge of +4 it has taken one Mg's site in r²SCAN, so the atom without a site is the host's.", "r²SCAN": 1.08, "HSE06": 0.95, "DD-RSH-CAM": 1.21}, {"member": "P", "r²SCAN": 1.24, "HSE06": 1.09, "DD-RSH-CAM": 1.41}, {"member": "Cl", "note": "It is (+1/−1) in each method.", "r²SCAN": 1.15, "HSE06": 1.1, "DD-RSH-CAM": 1.53}, {"member": "Ar", "note": "None was found in each method."}, {"member": "K", "note": "A hydrogen-like model gives it in each method.", "r²SCAN": 0.02, "HSE06": 0.02, "DD-RSH-CAM": 0.02}, {"member": "Fe", "note": "It isn't settled in HSE06 and DD-RSH-CAM.", "r²SCAN": 0.06}, {"member": "Ni", "note": "It isn't settled in DD-RSH-CAM.", "r²SCAN": 1.07, "HSE06": 0.47}, {"member": "Cu", "note": "A hydrogen-like model gives it in each method.", "r²SCAN": 0.02, "HSE06": 0.02, "DD-RSH-CAM": 0.02}, {"member": "As", "r²SCAN": 1.08, "HSE06": 0.97, "DD-RSH-CAM": 1.31}, {"member": "Mo", "r²SCAN": 0.33, "HSE06": 0.23, "DD-RSH-CAM": 0.49}, {"member": "Ru", "r²SCAN": 0.88, "HSE06": 0.78, "DD-RSH-CAM": 1.18}, {"member": "Pd", "r²SCAN": 1.73, "HSE06": 1.68, "DD-RSH-CAM": 1.85}, {"member": "Ag", "note": "A hydrogen-like model gives it in each method.", "r²SCAN": 0.02, "HSE06": 0.02, "DD-RSH-CAM": 0.02}, {"member": "W", "note": "It was also given starting structures that our other runs suggested, which other members may have lacked. At a charge of +4 it has taken one Mg's site in r²SCAN, so the atom without a site is the host's.", "r²SCAN": 0.25, "HSE06": 0.14, "DD-RSH-CAM": 0.45}, {"member": "Pt", "r²SCAN": 1.78, "HSE06": 1.84, "DD-RSH-CAM": 2.25}, {"member": "Au", "r²SCAN": 0.12, "HSE06": 0.03, "DD-RSH-CAM": 0.38}], "agreement": {"margin": 0.05, "all methods": {"on_each_member's_sign": {"agree": 15, "disagree": 0, "too_close_to_tell": 6}, "on_each_pair's_order": {"agree": 178, "disagree": 4, "too_close_to_tell": 28}}, "HSE06 against r²SCAN": {"on_each_member's_sign": {"agree": 15, "disagree": 0, "too_close_to_tell": 6}, "on_each_pair's_order": {"agree": 182, "disagree": 3, "too_close_to_tell": 25}, "mean_difference": -0.091, "mean_absolute_difference_as_percent_of_the_mean_size": 11.8, "mean_absolute_difference_in_changes_between_members_as_percent_of_their_mean_size": 16.6}, "DD-RSH-CAM against r²SCAN": {"on_each_member's_sign": {"agree": 15, "disagree": 0, "too_close_to_tell": 5}, "on_each_pair's_order": {"agree": 169, "disagree": 1, "too_close_to_tell": 20}, "mean_difference": 0.195, "mean_absolute_difference_as_percent_of_the_mean_size": 23.2, "mean_absolute_difference_in_changes_between_members_as_percent_of_their_mean_size": 23.0}}}, {"quantity": "the acceptor level, at which it turns negative, in eV above the valence-band top", "methods_and_checks": ["Each member is one guest atom in a supercell at one k-point, corrected for the cell's size, and usually by a larger cell in r²SCAN, which in narrow gaps has four. With VASP its structures were searched for in PBEsol and relaxed in r²SCAN, with rVV10 where that is named. The hybrids HSE06 and DD-RSH-CAM, in our DFT code, start mainly from those and from each other's, and r²SCAN's levels are set against HSE06's band edges, so the three aren't independent. Spin–orbit coupling is left out. Where an element has several sites, members may be on different ones. A value that isn't settled is left out, and the members' own records have further doubts. On 104 measured levels r²SCAN was 14% of the gap off on average, which passed our mark. It missed on 3d metals on a site and in Ge. On 105 measured levels HSE06 was 13% of the gap off on average, which passed our mark. It missed on 3d metals on a site, on interstitials and in Ge. On 98 measured levels DD-RSH-CAM was 16% of the gap off on average, which passed our mark. It missed on 3d metals on a site, on interstitials, in Ge, on single acceptors, on interstitial hydrogen and on 3d metals. The tests of the method as it's run here weren't blind: the calculation, and our rules for which values count, were refined after results on those cases had been seen, though nothing was fitted to them. In earlier blind tests against measurement, all three passed our mark on hydrogen and missed it on single donors, and r²SCAN passed it on 3d metals and missed it on single acceptors. A level in the gap is never negative, so the tally of signs says nothing here."], "members": [{"member": "H", "note": "It is (+1/−1) in each method.", "r²SCAN": 1.65, "HSE06": 1.71, "DD-RSH-CAM": 2.03}, {"member": "Li", "note": "None was found in each method."}, {"member": "B", "note": "At a charge of +3 it has taken one Mg's site in r²SCAN, so the atom without a site is the host's.", "r²SCAN": 2.27, "HSE06": 2.28, "DD-RSH-CAM": 2.75}, {"member": "C", "r²SCAN": 1.99, "HSE06": 2.0, "DD-RSH-CAM": 2.46}, {"member": "N", "r²SCAN": 1.7, "HSE06": 1.68, "DD-RSH-CAM": 2.15}, {"member": "O", "note": "It is (0/−2) in each method.", "r²SCAN": 1.62, "HSE06": 1.73, "DD-RSH-CAM": 2.04}, {"member": "F", "note": "It is (+1/−1) in each method.", "r²SCAN": 0.48, "HSE06": 0.59, "DD-RSH-CAM": 0.86}, {"member": "Na", "note": "None was found in each method."}, {"member": "Al", "note": "None is counted, though there may be one, in r²SCAN. It isn't settled in HSE06 and DD-RSH-CAM. At a charge of +3 and +1 it has taken one Zn's site in r²SCAN, so the atom without a site is the host's."}, {"member": "Si", "note": "None is counted, though there may be one, in HSE06. At a charge of +4 it has taken one Mg's site in r²SCAN, so the atom without a site is the host's.", "r²SCAN": 2.41, "DD-RSH-CAM": 2.94}, {"member": "P", "r²SCAN": 1.68, "HSE06": 1.66, "DD-RSH-CAM": 2.02}, {"member": "Cl", "note": "It is (+1/−1) in each method.", "r²SCAN": 1.35, "HSE06": 1.4, "DD-RSH-CAM": 1.67}, {"member": "Ar", "note": "None was found in each method."}, {"member": "K", "note": "None was found in each method."}, {"member": "Ti", "note": "None is counted, though there may be one, in each method."}, {"member": "Cr", "note": "None is counted, though there may be one, in each method."}, {"member": "Mn", "note": "None is counted, though there may be one, in each method."}, {"member": "Fe", "note": "None is counted, though there may be one, in each method."}, {"member": "Co", "note": "None is counted, though there may be one, in each method."}, {"member": "Ni", "note": "None is counted, though there may be one, in each method."}, {"member": "Cu", "note": "None was found in each method."}, {"member": "As", "r²SCAN": 1.74, "HSE06": 1.74, "DD-RSH-CAM": 2.09}, {"member": "Mo", "note": "None is counted, though there may be one, in each method."}, {"member": "Ru", "note": "None was found in each method."}, {"member": "Pd", "note": "None is counted, though there may be one, in each method."}, {"member": "Ag", "note": "None was found in each method."}, {"member": "Ta", "note": "None is counted, though there may be one, in each method. It was also given starting structures that our other runs suggested, which other members may have lacked. At a charge of +4 it has taken one Mg's site in r²SCAN, so the atom without a site is the host's."}, {"member": "W", "note": "None was found in each method. It was also given starting structures that our other runs suggested, which other members may have lacked. At a charge of +4 it has taken one Mg's site in r²SCAN, so the atom without a site is the host's."}, {"member": "Pt", "note": "None was found in each method."}, {"member": "Au", "note": "None was found in HSE06.", "r²SCAN": 2.41, "DD-RSH-CAM": 3.02}], "agreement": {"margin": 0.05, "all methods": {"on_each_member's_sign": {"agree": 11, "disagree": 0}, "on_each_pair's_order": {"agree": 45, "disagree": 2, "too_close_to_tell": 8}}, "DD-RSH-CAM against r²SCAN": {"on_each_member's_sign": {"agree": 11, "disagree": 0}, "on_each_pair's_order": {"agree": 47, "disagree": 0, "too_close_to_tell": 8}, "mean_difference": 0.43, "mean_absolute_difference_as_percent_of_the_mean_size": 24.5, "mean_absolute_difference_in_changes_between_members_as_percent_of_their_mean_size": 17.2}, "HSE06 against r²SCAN": {"on_each_member's_sign": {"agree": 9, "disagree": 0}, "on_each_pair's_order": {"agree": 27, "disagree": 1, "too_close_to_tell": 8}, "mean_difference": 0.0344, "mean_absolute_difference_as_percent_of_the_mean_size": 2.7, "mean_absolute_difference_in_changes_between_members_as_percent_of_their_mean_size": 11.4}}}, {"quantity": "formation energy from the elements at 0 K, with the Fermi level in mid-gap, in eV", "methods_and_checks": ["The guest comes from its element at 0 K, and any atom that it replaces returns to its own, so no compound limits their chemical potentials. The Fermi level is in the middle of HSE06's gap, and each method has its own lowest charge there. The elements have r²SCAN's structures and magnetic orders in each method, but for weak moments and moves worth under 0.05 eV, and any change that r²SCAN found in a larger supercell is added in each. Unless it's noted otherwise, the r²SCAN and rev-vdW-DF2 values are VASP's, shifted by our DFT code's difference from it on single points in r²SCAN. The HSE06 value comes from the same code and supercells as its levels, with no dispersion forces. The rev-vdW-DF2 value comes from single points in VASP on r²SCAN's structures and spins, at each charge within 0.5 eV of the lowest in r²SCAN. HSE06's and rev-vdW-DF2's formation energies haven't been checked against measurements."], "members": [{"member": "H", "r²SCAN": 1.23, "HSE06": 1.23, "rev-vdW-DF2": 1.27}, {"member": "Li", "r²SCAN": -1.17, "HSE06": -1.14, "rev-vdW-DF2": -1.1}, {"member": "B", "note": "At a charge of +3 it has taken one Mg's site in r²SCAN, so the atom without a site is the host's.", "r²SCAN": 3.99, "HSE06": 4.0, "rev-vdW-DF2": 3.65}, {"member": "C", "note": "The charge in mid-gap is 0 in r²SCAN, 0 in HSE06, +1 in rev-vdW-DF2.", "r²SCAN": 5.39, "HSE06": 5.73, "rev-vdW-DF2": 5.46}, {"member": "N", "r²SCAN": 3.4, "HSE06": 3.68, "rev-vdW-DF2": 3.37}, {"member": "O", "r²SCAN": -0.22, "HSE06": -0.02, "rev-vdW-DF2": -0.32}, {"member": "F", "r²SCAN": -2.55, "HSE06": -2.23, "rev-vdW-DF2": -2.39}, {"member": "Na", "r²SCAN": -0.37, "HSE06": -0.19, "rev-vdW-DF2": -0.21}, {"member": "Al", "note": "At a charge of +3 and +1 it has taken one Zn's site in r²SCAN, so the atom without a site is the host's.", "r²SCAN": 1.49, "rev-vdW-DF2": 1.53}, {"member": "Si", "note": "At a charge of +4 it has taken one Mg's site in r²SCAN, so the atom without a site is the host's.", "r²SCAN": 3.75, "HSE06": 3.66, "rev-vdW-DF2": 3.25}, {"member": "P", "r²SCAN": 3.23, "HSE06": 3.29, "rev-vdW-DF2": 3.07}, {"member": "Cl", "r²SCAN": 1.29, "HSE06": 1.48, "rev-vdW-DF2": 1.11}, {"member": "Ar", "r²SCAN": 3.6, "HSE06": 3.78, "rev-vdW-DF2": 3.43}, {"member": "K", "r²SCAN": 1.07, "HSE06": 1.34, "rev-vdW-DF2": 1.05}, {"member": "Ti", "note": "HSE06's value rests on elemental Ti, and a hybrid is poorly suited to a metal with partly filled d bands.", "r²SCAN": 0.91, "HSE06": 0.53, "rev-vdW-DF2": 1.31}, {"member": "Cr", "r²SCAN": 1.58, "rev-vdW-DF2": 2.19}, {"member": "Mn", "note": "HSE06's value rests on elemental Mn, and a hybrid is poorly suited to a magnetic metal.", "r²SCAN": 0.9, "HSE06": 0.32, "rev-vdW-DF2": 1.62}, {"member": "Fe", "note": "The charge in mid-gap is +1 in r²SCAN, +2 in HSE06, +1 in rev-vdW-DF2. HSE06's value rests on elemental Fe, and a hybrid is poorly suited to a magnetic metal.", "r²SCAN": 2.19, "HSE06": 1.56, "rev-vdW-DF2": 2.54}, {"member": "Co", "r²SCAN": 1.65, "rev-vdW-DF2": 2.21}, {"member": "Ni", "note": "The charge in mid-gap is +1 in r²SCAN, +1 in HSE06, 0 in rev-vdW-DF2. HSE06's value rests on elemental Ni, and a hybrid is poorly suited to a magnetic metal.", "r²SCAN": 1.84, "HSE06": 1.0, "rev-vdW-DF2": 1.91}, {"member": "Cu", "r²SCAN": 1.22, "HSE06": 0.89, "rev-vdW-DF2": 1.26}, {"member": "As", "r²SCAN": 3.32, "HSE06": 3.39, "rev-vdW-DF2": 3.14}, {"member": "Mo", "note": "HSE06's value rests on elemental Mo, and a hybrid is poorly suited to a metal with partly filled d bands.", "r²SCAN": 3.75, "HSE06": 3.53, "rev-vdW-DF2": 4.0}, {"member": "Ru", "note": "HSE06's value rests on elemental Ru, and a hybrid is poorly suited to a metal with partly filled d bands.", "r²SCAN": 3.25, "HSE06": 2.71, "rev-vdW-DF2": 3.5}, {"member": "Pd", "note": "HSE06's value rests on elemental Pd, and a hybrid is poorly suited to a metal with partly filled d bands.", "r²SCAN": 1.47, "HSE06": 1.15, "rev-vdW-DF2": 1.54}, {"member": "Ag", "r²SCAN": 1.48, "HSE06": 1.45, "rev-vdW-DF2": 1.52}, {"member": "Ta", "note": "HSE06's value rests on elemental Ta, and a hybrid is poorly suited to a metal with partly filled d bands. It was also given starting structures that our other runs suggested, which other members may have lacked. At a charge of +4 it has taken one Mg's site in r²SCAN, so the atom without a site is the host's.", "r²SCAN": 3.45, "HSE06": 3.31, "rev-vdW-DF2": 3.74}, {"member": "W", "note": "HSE06's value rests on elemental W, and a hybrid is poorly suited to a metal with partly filled d bands. It was also given starting structures that our other runs suggested, which other members may have lacked. At a charge of +4 it has taken one Mg's site in r²SCAN, so the atom without a site is the host's.", "r²SCAN": 5.13, "HSE06": 5.01, "rev-vdW-DF2": 5.2}, {"member": "Pt", "note": "HSE06's value rests on elemental Pt, and a hybrid is poorly suited to a metal with partly filled d bands.", "r²SCAN": 2.04, "HSE06": 1.88, "rev-vdW-DF2": 2.19}, {"member": "Au", "r²SCAN": 1.9, "HSE06": 1.99, "rev-vdW-DF2": 2.06}], "agreement": {"margin": 0.1, "all methods": {"on_each_member's_sign": {"agree": 29, "disagree": 0, "too_close_to_tell": 1}, "on_each_pair's_order": {"agree": 370, "disagree": 39, "too_close_to_tell": 26}}, "rev-vdW-DF2 against r²SCAN": {"on_each_member's_sign": {"agree": 30, "disagree": 0}, "on_each_pair's_order": {"agree": 389, "disagree": 18, "too_close_to_tell": 28}, "mean_difference": 0.0963, "mean_absolute_difference_as_percent_of_the_mean_size": 9.1, "mean_absolute_difference_in_changes_between_members_as_percent_of_their_mean_size": 14.9}, "HSE06 against r²SCAN": {"on_each_member's_sign": {"agree": 26, "disagree": 0, "too_close_to_tell": 1}, "on_each_pair's_order": {"agree": 317, "disagree": 15, "too_close_to_tell": 19}, "mean_difference": -0.08, "mean_absolute_difference_as_percent_of_the_mean_size": 10.3, "mean_absolute_difference_in_changes_between_members_as_percent_of_their_mean_size": 17.0}}}, {"quantity": "its charge with the Fermi level in mid-gap", "methods_and_checks": ["Each member is one guest atom in a supercell at one k-point, corrected for the cell's size, and usually by a larger cell in r²SCAN, which in narrow gaps has four. With VASP its structures were searched for in PBEsol and relaxed in r²SCAN, with rVV10 where that is named. The hybrids HSE06 and DD-RSH-CAM, in our DFT code, start mainly from those and from each other's, and r²SCAN's levels are set against HSE06's band edges, so the three aren't independent. Spin–orbit coupling is left out. Where an element has several sites, members may be on different ones. A value that isn't settled is left out, and the members' own records have further doubts. On 104 measured levels r²SCAN was 14% of the gap off on average, which passed our mark. It missed on 3d metals on a site and in Ge. On 105 measured levels HSE06 was 13% of the gap off on average, which passed our mark. It missed on 3d metals on a site, on interstitials and in Ge. On 98 measured levels DD-RSH-CAM was 16% of the gap off on average, which passed our mark. It missed on 3d metals on a site, on interstitials, in Ge, on single acceptors, on interstitial hydrogen and on 3d metals. The tests of the method as it's run here weren't blind: the calculation, and our rules for which values count, were refined after results on those cases had been seen, though nothing was fitted to them. In earlier blind tests against measurement, all three passed our mark on hydrogen and missed it on single donors, and r²SCAN passed it on 3d metals and missed it on single acceptors. In the tallies, a charge of 0 or two equal charges count as too close to tell."], "members": [{"member": "H", "r²SCAN": 1.0, "HSE06": 1.0, "DD-RSH-CAM": 1.0}, {"member": "Li", "r²SCAN": 1.0, "HSE06": 1.0, "DD-RSH-CAM": 1.0}, {"member": "B", "note": "At a charge of +3 it has taken one Mg's site in r²SCAN, so the atom without a site is the host's.", "r²SCAN": 1.0, "HSE06": 1.0, "DD-RSH-CAM": 1.0}, {"member": "C", "r²SCAN": 0.0, "HSE06": 0.0, "DD-RSH-CAM": 0.0}, {"member": "N", "r²SCAN": 0.0, "HSE06": 0.0, "DD-RSH-CAM": 0.0}, {"member": "O", "r²SCAN": 0.0, "HSE06": 0.0, "DD-RSH-CAM": 0.0}, {"member": "F", "r²SCAN": -1.0, "HSE06": -1.0, "DD-RSH-CAM": -1.0}, {"member": "Na", "r²SCAN": 1.0, "HSE06": 1.0, "DD-RSH-CAM": 1.0}, {"member": "Al", "note": "At a charge of +3 and +1 it has taken one Zn's site in r²SCAN, so the atom without a site is the host's.", "r²SCAN": 3.0}, {"member": "Si", "note": "At a charge of +4 it has taken one Mg's site in r²SCAN, so the atom without a site is the host's.", "r²SCAN": 2.0, "HSE06": 2.0, "DD-RSH-CAM": 2.0}, {"member": "P", "r²SCAN": 1.0, "HSE06": 1.0, "DD-RSH-CAM": 1.0}, {"member": "Cl", "r²SCAN": 1.0, "HSE06": 1.0, "DD-RSH-CAM": 1.0}, {"member": "Ar", "r²SCAN": 0.0, "HSE06": 0.0, "DD-RSH-CAM": 0.0}, {"member": "K", "r²SCAN": 1.0, "HSE06": 1.0, "DD-RSH-CAM": 1.0}, {"member": "Ti", "r²SCAN": 2.0, "HSE06": 2.0, "DD-RSH-CAM": 2.0}, {"member": "Cr", "r²SCAN": 1.0}, {"member": "Mn", "r²SCAN": 2.0, "HSE06": 2.0, "DD-RSH-CAM": 2.0}, {"member": "Fe", "r²SCAN": 1.0, "HSE06": 2.0, "DD-RSH-CAM": 2.0}, {"member": "Co", "r²SCAN": 1.0, "DD-RSH-CAM": 2.0}, {"member": "Ni", "r²SCAN": 1.0, "HSE06": 1.0}, {"member": "Cu", "r²SCAN": 1.0, "HSE06": 1.0, "DD-RSH-CAM": 1.0}, {"member": "As", "r²SCAN": 1.0, "HSE06": 1.0, "DD-RSH-CAM": 1.0}, {"member": "Mo", "r²SCAN": 2.0, "HSE06": 2.0, "DD-RSH-CAM": 2.0}, {"member": "Ru", "r²SCAN": 1.0, "HSE06": 1.0, "DD-RSH-CAM": 1.0}, {"member": "Pd", "r²SCAN": 0.0, "HSE06": 0.0, "DD-RSH-CAM": 0.0}, {"member": "Ag", "r²SCAN": 1.0, "HSE06": 1.0, "DD-RSH-CAM": 1.0}, {"member": "Ta", "note": "It was also given starting structures that our other runs suggested, which other members may have lacked. At a charge of +4 it has taken one Mg's site in r²SCAN, so the atom without a site is the host's.", "r²SCAN": 2.0, "HSE06": 2.0, "DD-RSH-CAM": 2.0}, {"member": "W", "note": "It was also given starting structures that our other runs suggested, which other members may have lacked. At a charge of +4 it has taken one Mg's site in r²SCAN, so the atom without a site is the host's.", "r²SCAN": 2.0, "HSE06": 2.0, "DD-RSH-CAM": 2.0}, {"member": "Pt", "r²SCAN": 0.0, "HSE06": 0.0, "DD-RSH-CAM": 0.0}, {"member": "Au", "r²SCAN": 1.0, "HSE06": 1.0, "DD-RSH-CAM": 1.0}], "agreement": {"all methods": {"on_each_member's_sign": {"agree": 22, "disagree": 0, "too_close_to_tell": 6}, "on_each_pair's_order": {"agree": 231, "disagree": 0, "too_close_to_tell": 146}}, "HSE06 against r²SCAN": {"on_each_member's_sign": {"agree": 21, "disagree": 0, "too_close_to_tell": 6}, "on_each_pair's_order": {"agree": 224, "disagree": 0, "too_close_to_tell": 127}, "mean_difference": 0.037, "mean_absolute_difference_as_percent_of_the_mean_size": 3.7, "mean_absolute_difference_in_changes_between_members_as_percent_of_their_mean_size": 8.9}, "DD-RSH-CAM against r²SCAN": {"on_each_member's_sign": {"agree": 21, "disagree": 0, "too_close_to_tell": 6}, "on_each_pair's_order": {"agree": 218, "disagree": 0, "too_close_to_tell": 133}, "mean_difference": 0.0741, "mean_absolute_difference_as_percent_of_the_mean_size": 7.4, "mean_absolute_difference_in_changes_between_members_as_percent_of_their_mean_size": 17.1}}}, {"quantity": "the distance from the guest to its nearest atom at that charge, in Å", "methods_and_checks": ["It is VASP's, in the first supercell, after a search in PBEsol, and wasn't checked against measurement. Each functional relaxes from the last one's structure, and stops once it's predicted to gain under 8 meV more (16 in r²SCAN, after its first step), so distances may be a few hundredths of an Å off its own minimum, or still the last one's."], "members": [{"member": "H", "r²SCAN": 1.49}, {"member": "Li", "r²SCAN": 2.43}, {"member": "B", "note": "At a charge of +3 it has taken one Mg's site in r²SCAN, so the atom without a site is the host's.", "r²SCAN": 1.94}, {"member": "C", "r²SCAN": 1.83}, {"member": "N", "r²SCAN": 1.84}, {"member": "O", "r²SCAN": 1.84}, {"member": "F", "r²SCAN": 1.95}, {"member": "Na", "r²SCAN": 2.68}, {"member": "Al", "note": "At a charge of +3 and +1 it has taken one Zn's site in r²SCAN, so the atom without a site is the host's.", "r²SCAN": 2.38}, {"member": "Si", "note": "At a charge of +4 it has taken one Mg's site in r²SCAN, so the atom without a site is the host's.", "r²SCAN": 2.59}, {"member": "P", "r²SCAN": 2.23}, {"member": "Cl", "r²SCAN": 2.4}, {"member": "Ar", "r²SCAN": 2.48}, {"member": "K", "r²SCAN": 2.75}, {"member": "Ti", "r²SCAN": 2.72}, {"member": "Cr", "r²SCAN": 2.56}, {"member": "Mn", "r²SCAN": 2.5}, {"member": "Fe", "r²SCAN": 2.39}, {"member": "Co", "r²SCAN": 2.59}, {"member": "Ni", "r²SCAN": 2.3}, {"member": "Cu", "r²SCAN": 2.44}, {"member": "As", "r²SCAN": 2.3}, {"member": "Mo", "r²SCAN": 2.62}, {"member": "Ru", "r²SCAN": 2.62}, {"member": "Pd", "r²SCAN": 2.48}, {"member": "Ag", "r²SCAN": 2.63}, {"member": "Ta", "note": "It was also given starting structures that our other runs suggested, which other members may have lacked. At a charge of +4 it has taken one Mg's site in r²SCAN, so the atom without a site is the host's.", "r²SCAN": 2.74}, {"member": "W", "note": "It was also given starting structures that our other runs suggested, which other members may have lacked. At a charge of +4 it has taken one Mg's site in r²SCAN, so the atom without a site is the host's.", "r²SCAN": 2.61}, {"member": "Pt", "r²SCAN": 2.36}, {"member": "Au", "r²SCAN": 2.41}]}]}